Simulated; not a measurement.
{"formula": "SrGe7P12", "space_group": "R-3", "property": "band gap", "method": {"name": "HSE06, without phonons or spin–orbit coupling, but for the values that name the coupling", "program": "dft", "known_error": "In our tests on 150 semiconductors to which it gave 1 to 4 eV, HSE06 missed the measured gap by 0.3 eV on average, and was up to about 1 eV too narrow in ionic ones."}, "notes": ["HSE06's band edges were sought on its k-mesh, at points where the ground state's bands lie at or near their edges, and where its own levels pointed to a narrower gap. So a place that symmetry doesn't fix is usually taken from those bands, and is only rough.", "Coordinates of k are in the reciprocal axes of the conventional cell."], "structure": {"cell": {"a": 12.709, "c": 9.214}, "sites": [["Sr", "3a", 0, 0, 0], ["Ge", "3b", 0, 0, 0.5], ["Ge", "18f", 0.0302, 0.429, 0.0465], ["P", "18f", 0.0046, 0.5696, 0.7033], ["P", "18f", 0.0664, 0.8949, 0.6853]], "relaxed_in": "r²SCAN", "starting_structure": "a guess, made by putting other elements into another crystal's structure, and relaxing or resizing it with learned potentials"}, "values": {"band_gap_eV": 1.57, "gap_type": "indirect", "valence_top_at": "zone-boundary point k = (0.5, 0, 0.5)", "conduction_bottom_at": "near k = (0.9, −0.38, 0.32)", "least_direct_gap_eV": 1.7, "least_direct_gap_at": "near k = (0.41, −0.08, 0.4)", "band_gap_with_spin_orbit_eV": 1.57}, "ground_state": {"method": "r²SCAN", "program": "dft", "energy_above_hull_meV_per_atom": 0, "band_gap_eV": 1.24, "magnetic_order": "none"}, "notes_on_the_results": {"notes": ["At their nearest, the two edges' k-points lie 0.25 Å⁻¹ apart.", "Spin–orbit coupling doesn't change the gap in r²SCAN on this structure, and so is taken not to change HSE06's."]}, "run_times": {"this_property": ["HSE06 single point with band energies (20 atoms, 54 k-points, bands at 4 k-points): 47 s on 16 vCPUs (AMD EPYC).", "r²SCAN+SOC single point with band energies (20 atoms, 3×3×3 k-mesh, with a search for the band edges over many further k-points): 21 s on 16 vCPUs (AMD EPYC).", "Together these used 18 vCPU-minutes.", "Of these, the runs added for a study of the band edges with spin–orbit coupling (methods run: r²SCAN+SOC) used 5.6 vCPU-minutes.", "A calculation may also rest on runs that weren't added for it."]}}